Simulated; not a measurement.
{"series": "Adsorption of the compounds SiX4 on Si(111), with one CH₃ on each top Si atom", "what_changes": "the ligands", "about": "These values are gathered from the members' own records, and the series may have further members that aren't given here. A pair of members is compared in the methods that have both. The methods disagree on it if two put it in opposite orders, each by more than any stated margin, and it's otherwise too close to tell if one is within that margin. Signs are counted likewise. A percentage is null where the mean size is within the margin. Agreement between methods doesn't show that they're right.", "quantities": [{"quantity": "adsorption energy, in eV", "methods_and_checks": ["Plane-wave PAW DFT, with one adsorbate in a periodic slab's cell. A learned potential proposed the poses, r²SCAN+rVV10 relaxed the best, and the other functionals took its lowest structure, which they relaxed again on metals and left as it was elsewhere, so another form may be lower in them. Each value is for the lowest structure found in which the adsorbate stays whole, counted from the clean slab and the free adsorbate, and is negative for binding. A member that reacted in every start, or in effect in its lowest structure, is missing. Reactions weren't searched for and no barrier was calculated, so a member with no remark on a lower product may be only metastable too. Members can also differ in their cell, as each one's coverage shows, and unlike surfaces in their slab's thickness and in how fully they're ended."], "members": [{"member": "SiH4", "note": "0.9 per nm²; no bond to the surface; its class is unchecked against measurements", "r²SCAN+rVV10": -0.15, "rev-vdW-DF2": -0.14, "RPBE-D3": -0.15, "HSE06-D3": -0.18, "ωB97M-V": -0.17}, {"member": "SiF4", "note": "0.9 per nm²; no bond to the surface; its class is unchecked against measurements", "r²SCAN+rVV10": -0.22, "rev-vdW-DF2": -0.16, "RPBE-D3": -0.17, "HSE06-D3": -0.2, "ωB97M-V": -0.21}, {"member": "SiCl4", "note": "0.9 per nm²; no bond to the surface; its class is unchecked against measurements", "r²SCAN+rVV10": -0.32, "rev-vdW-DF2": -0.29, "RPBE-D3": -0.3, "HSE06-D3": -0.37, "ωB97M-V": -0.37}, {"member": "SiMe4", "note": "0.9 per nm²; no bond to the surface; its class is unchecked against measurements", "r²SCAN+rVV10": -0.28, "rev-vdW-DF2": -0.27, "RPBE-D3": -0.29, "HSE06-D3": -0.32, "ωB97M-V": -0.32}, {"member": "Si(OEt)4", "note": "0.9 per nm²; no bond to the surface; its class is unchecked against measurements", "r²SCAN+rVV10": -0.6, "rev-vdW-DF2": -0.56, "RPBE-D3": -0.58, "HSE06-D3": -0.62, "ωB97M-V": -0.68}], "agreement": {"margin": 0.05, "all methods": {"on_each_member's_sign": {"agree": 5, "disagree": 0}, "on_each_pair's_order": {"agree": 8, "disagree": 0, "too_close_to_tell": 2}}, "rev-vdW-DF2 against r²SCAN+rVV10": {"on_each_member's_sign": {"agree": 5, "disagree": 0}, "on_each_pair's_order": {"agree": 8, "disagree": 0, "too_close_to_tell": 2}, "mean_difference": 0.03, "mean_absolute_difference_as_percent_of_the_mean_size": 9.6, "mean_absolute_difference_in_changes_between_members_as_percent_of_their_mean_size": 13.0}, "RPBE-D3 against r²SCAN+rVV10": {"on_each_member's_sign": {"agree": 5, "disagree": 0}, "on_each_pair's_order": {"agree": 8, "disagree": 0, "too_close_to_tell": 2}, "mean_difference": 0.016, "mean_absolute_difference_as_percent_of_the_mean_size": 6.4, "mean_absolute_difference_in_changes_between_members_as_percent_of_their_mean_size": 14.0}, "HSE06-D3 against r²SCAN+rVV10": {"on_each_member's_sign": {"agree": 5, "disagree": 0}, "on_each_pair's_order": {"agree": 8, "disagree": 0, "too_close_to_tell": 2}, "mean_difference": -0.024, "mean_absolute_difference_as_percent_of_the_mean_size": 10.2, "mean_absolute_difference_in_changes_between_members_as_percent_of_their_mean_size": 16.0}, "ωB97M-V against r²SCAN+rVV10": {"on_each_member's_sign": {"agree": 5, "disagree": 0}, "on_each_pair's_order": {"agree": 8, "disagree": 0, "too_close_to_tell": 2}, "mean_difference": -0.036, "mean_absolute_difference_as_percent_of_the_mean_size": 12.7, "mean_absolute_difference_in_changes_between_members_as_percent_of_their_mean_size": 21.0}}}]}